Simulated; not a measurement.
{"series": "Au clusters on Ta(110)", "what_changes": "the number of atoms", "about": "These values are gathered from the members' own records, and the series may have further members that aren't given here. A pair of members is compared in the methods that have both. The methods disagree on it if two put it in opposite orders, each by more than any stated margin, and it's otherwise too close to tell if one is within that margin. Signs are counted likewise. A percentage is null where the mean size is within the margin. Agreement between methods doesn't show that they're right.", "quantities": [{"quantity": "binding of the last atom, against a lone adatom, in eV", "methods_and_checks": ["Slab DFT in our DFT code, on the lowest flat and heaped clusters that a search with learned potentials and DFT found. Each semilocal method relaxed those, and any hybrid's or VASP's values are single points. A positive binding is a gain. One that breaks or much stretches a bond of the slab counts as reacted, and is used only where no other was found, or where most clusters react. A cluster is heaped if an atom sits on top of others, or stands over 1.2 Å above one and clearly further from the slab, so an upright one counts. Any other is called flat, and can be tilted, puckered or even three-dimensional. Either may be a saddle. This method missed our own marks against measurements. In r²SCAN+rVV10, dimers' binding on metals had a median error of 47% (0.09 eV; always guessing the measured median gives 34%), too strong in 6 of 14, with the right sign in 10 of 11 changes over 0.1 eV. Lone atoms' binding, nearly all on metals, had a median error of 26% (0.53 eV; always guessing the measured median gives 15%), too strong in 21 of 26, with the right sign in 48 of 62 changes over 0.1 eV. Whether the flat cluster of six is the lower gave the observed wetting in 50 of 59 pairs, and wrongly said 'wets' in 9 and 'does not wet' in 0, while guessing that metals alone are wetted gets 50. No nitride, silica or passivated face was among these. The search can miss a form's lowest cluster, and the slab, its mesh or a sheet's cell can be too small. A search of twice the effort from another seed, on 25 random pairs whose surface mostly stays intact, ended over 0.1 eV lower for 8 of 129 structures and as much higher for 1 (by at most 1.2 eV, or 11% of that one's binding against free atoms). It found 6 forms that the first hadn't, and missed 3. With a denser mesh (and a metal one layer thicker) or a wider sheet, the binding per atom of 12 clusters of four against free atoms moved by at most 0.09 eV (2%). Heaped less flat moved by at most 0.11 eV (10% of its mean size), but for one case whose new search missed the lowest heap, by 2.0 eV."], "members": [{"member": "2 atoms", "r²SCAN+rVV10": -0.07, "RPBE": -0.14, "PBEsol": -0.04}, {"member": "3 atoms", "r²SCAN+rVV10": -0.02, "RPBE": -0.12, "PBEsol": 0.03}, {"member": "4 atoms", "r²SCAN+rVV10": 0.0, "RPBE": -0.1, "PBEsol": 0.05}, {"member": "5 atoms", "r²SCAN+rVV10": -0.01, "RPBE": -0.12, "PBEsol": 0.04}, {"member": "6 atoms", "r²SCAN+rVV10": -0.03, "RPBE": -0.14, "PBEsol": 0.02}], "agreement": {"margin": 0.05, "all methods": {"on_each_member's_sign": {"agree": 0, "disagree": 0, "too_close_to_tell": 5}, "on_each_pair's_order": {"agree": 0, "disagree": 0, "too_close_to_tell": 10}}, "RPBE against r²SCAN+rVV10": {"on_each_member's_sign": {"agree": 1, "disagree": 0, "too_close_to_tell": 4}, "on_each_pair's_order": {"agree": 0, "disagree": 0, "too_close_to_tell": 10}, "mean_difference": -0.098, "mean_absolute_difference_as_percent_of_the_mean_size": null, "mean_absolute_difference_in_changes_between_members_as_percent_of_their_mean_size": null}, "PBEsol against r²SCAN+rVV10": {"on_each_member's_sign": {"agree": 0, "disagree": 0, "too_close_to_tell": 5}, "on_each_pair's_order": {"agree": 2, "disagree": 0, "too_close_to_tell": 8}, "mean_difference": 0.046, "mean_absolute_difference_as_percent_of_the_mean_size": null, "mean_absolute_difference_in_changes_between_members_as_percent_of_their_mean_size": null}}}, {"quantity": "energy per atom over the bulk metal, in eV", "methods_and_checks": ["Slab DFT in our DFT code, on the lowest flat and heaped clusters that a search with learned potentials and DFT found. Each semilocal method relaxed those, and any hybrid's or VASP's values are single points. A positive binding is a gain. One that breaks or much stretches a bond of the slab counts as reacted, and is used only where no other was found, or where most clusters react. A cluster is heaped if an atom sits on top of others, or stands over 1.2 Å above one and clearly further from the slab, so an upright one counts. Any other is called flat, and can be tilted, puckered or even three-dimensional. Either may be a saddle. This method missed our own marks against measurements. In r²SCAN+rVV10, dimers' binding on metals had a median error of 47% (0.09 eV; always guessing the measured median gives 34%), too strong in 6 of 14, with the right sign in 10 of 11 changes over 0.1 eV. Lone atoms' binding, nearly all on metals, had a median error of 26% (0.53 eV; always guessing the measured median gives 15%), too strong in 21 of 26, with the right sign in 48 of 62 changes over 0.1 eV. Whether the flat cluster of six is the lower gave the observed wetting in 50 of 59 pairs, and wrongly said 'wets' in 9 and 'does not wet' in 0, while guessing that metals alone are wetted gets 50. No nitride, silica or passivated face was among these. The search can miss a form's lowest cluster, and the slab, its mesh or a sheet's cell can be too small. A search of twice the effort from another seed, on 25 random pairs whose surface mostly stays intact, ended over 0.1 eV lower for 8 of 129 structures and as much higher for 1 (by at most 1.2 eV, or 11% of that one's binding against free atoms). It found 6 forms that the first hadn't, and missed 3. With a denser mesh (and a metal one layer thicker) or a wider sheet, the binding per atom of 12 clusters of four against free atoms moved by at most 0.09 eV (2%). Heaped less flat moved by at most 0.11 eV (10% of its mean size), but for one case whose new search missed the lowest heap, by 2.0 eV."], "members": [{"member": "2 atoms", "r²SCAN+rVV10": -0.91, "RPBE": -1.15, "PBEsol": -0.83}, {"member": "3 atoms", "r²SCAN+rVV10": -0.91, "RPBE": -1.14, "PBEsol": -0.85}, {"member": "4 atoms", "r²SCAN+rVV10": -0.92, "RPBE": -1.13, "PBEsol": -0.86}, {"member": "5 atoms", "r²SCAN+rVV10": -0.92, "RPBE": -1.13, "PBEsol": -0.87}, {"member": "6 atoms", "r²SCAN+rVV10": -0.92, "RPBE": -1.12, "PBEsol": -0.87}], "agreement": {"margin": 0.04, "all methods": {"on_each_member's_sign": {"agree": 5, "disagree": 0}, "on_each_pair's_order": {"agree": 0, "disagree": 0, "too_close_to_tell": 10}}, "RPBE against r²SCAN+rVV10": {"on_each_member's_sign": {"agree": 5, "disagree": 0}, "on_each_pair's_order": {"agree": 0, "disagree": 0, "too_close_to_tell": 10}, "mean_difference": -0.218, "mean_absolute_difference_as_percent_of_the_mean_size": 23.8, "mean_absolute_difference_in_changes_between_members_as_percent_of_their_mean_size": null}, "PBEsol against r²SCAN+rVV10": {"on_each_member's_sign": {"agree": 5, "disagree": 0}, "on_each_pair's_order": {"agree": 0, "disagree": 0, "too_close_to_tell": 10}, "mean_difference": 0.06, "mean_absolute_difference_as_percent_of_the_mean_size": 6.6, "mean_absolute_difference_in_changes_between_members_as_percent_of_their_mean_size": null}}}, {"quantity": "heaped less flat, for the whole cluster (positive if flat is lower), in eV", "methods_and_checks": ["Slab DFT in our DFT code, on the lowest flat and heaped clusters that a search with learned potentials and DFT found. Each semilocal method relaxed those, and any hybrid's or VASP's values are single points. A positive binding is a gain. One that breaks or much stretches a bond of the slab counts as reacted, and is used only where no other was found, or where most clusters react. A cluster is heaped if an atom sits on top of others, or stands over 1.2 Å above one and clearly further from the slab, so an upright one counts. Any other is called flat, and can be tilted, puckered or even three-dimensional. Either may be a saddle. This method missed our own marks against measurements. In r²SCAN+rVV10, dimers' binding on metals had a median error of 47% (0.09 eV; always guessing the measured median gives 34%), too strong in 6 of 14, with the right sign in 10 of 11 changes over 0.1 eV. Lone atoms' binding, nearly all on metals, had a median error of 26% (0.53 eV; always guessing the measured median gives 15%), too strong in 21 of 26, with the right sign in 48 of 62 changes over 0.1 eV. Whether the flat cluster of six is the lower gave the observed wetting in 50 of 59 pairs, and wrongly said 'wets' in 9 and 'does not wet' in 0, while guessing that metals alone are wetted gets 50. No nitride, silica or passivated face was among these. The search can miss a form's lowest cluster, and the slab, its mesh or a sheet's cell can be too small. A search of twice the effort from another seed, on 25 random pairs whose surface mostly stays intact, ended over 0.1 eV lower for 8 of 129 structures and as much higher for 1 (by at most 1.2 eV, or 11% of that one's binding against free atoms). It found 6 forms that the first hadn't, and missed 3. With a denser mesh (and a metal one layer thicker) or a wider sheet, the binding per atom of 12 clusters of four against free atoms moved by at most 0.09 eV (2%). Heaped less flat moved by at most 0.11 eV (10% of its mean size), but for one case whose new search missed the lowest heap, by 2.0 eV."], "members": [{"member": "3 atoms", "r²SCAN+rVV10": 1.92, "RPBE": 1.49, "PBEsol": 1.79}, {"member": "4 atoms", "r²SCAN+rVV10": 1.63, "RPBE": 1.35, "PBEsol": 1.53}, {"member": "5 atoms", "r²SCAN+rVV10": 1.66, "RPBE": 1.37, "PBEsol": 1.58}, {"member": "6 atoms", "r²SCAN+rVV10": 1.7, "RPBE": 1.48, "PBEsol": 1.61}], "agreement": {"margin": 0.05, "all methods": {"on_each_member's_sign": {"agree": 4, "disagree": 0}, "on_each_pair's_order": {"agree": 3, "disagree": 0, "too_close_to_tell": 3}}, "RPBE against r²SCAN+rVV10": {"on_each_member's_sign": {"agree": 4, "disagree": 0}, "on_each_pair's_order": {"agree": 3, "disagree": 0, "too_close_to_tell": 3}, "mean_difference": -0.305, "mean_absolute_difference_as_percent_of_the_mean_size": 17.7, "mean_absolute_difference_in_changes_between_members_as_percent_of_their_mean_size": 70.3}, "PBEsol against r²SCAN+rVV10": {"on_each_member's_sign": {"agree": 4, "disagree": 0}, "on_each_pair's_order": {"agree": 4, "disagree": 0, "too_close_to_tell": 2}, "mean_difference": -0.1, "mean_absolute_difference_as_percent_of_the_mean_size": 5.8, "mean_absolute_difference_in_changes_between_members_as_percent_of_their_mean_size": 17.6}}}]}